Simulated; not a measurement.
{"formula": "Fr2LuAgF6", "space_group": "Fm-3m", "property": "Bader charges", "method": {"name": "r²SCAN, with Bader's analysis of the density", "program": "our DFT code", "known_error": "In our tests on over 100 crystals, our DFT code's and VASP's mean charges of an element differed by 0.01 e in the median, and by about 0.3 e at most, in perchlorates, where our DFT code's match a calculation with all the electrons."}, "notes": ["A Bader charge is not an oxidation state: in a salt it's usually smaller, and in an alloy it also counts how the atoms share the space.", "Our own script averages the atoms' charges, and gives any maximum of the density on a bond between two like atoms of a non-metal or metalloid to those atoms.", "The values leave out spin–orbit coupling.", "The remaining notes are on the crystal's structure and ground state.", "Nearly all the compounds of Fr from which the hull is built are copies of like elements' compounds, so a missing competing phase is likelier than usual.", "r²SCAN puts Cu's and Ag's filled d levels too high, so such a compound's gap is typically 1 to 2 eV too narrow, and can close."], "values": {"mean_charges_e": {"Fr": 0.93, "Ag": 0.79, "Lu": 2.32, "F": -0.83}, "mean_basin_volumes_Å3": {"Fr": 36.6, "Ag": 19.5, "Lu": 11.6, "F": 15.4}}, "structure": {"cell": {"a": 9.231}, "sites": [["Fr", "8c", 0.25, 0.25, 0.25], ["Ag", "4a", 0, 0, 0], ["Lu", "4b", 0.5, 0.5, 0.5], ["F", "24e", 0.2688, 0, 0]], "relaxed_in": "r²SCAN", "starting_structure": "a guess, made by putting other elements into another crystal's structure, with its cell estimated from like compounds, by learned potentials and a fit to DFT's volumes"}, "ground_state": {"method": "r²SCAN", "program": "our DFT code", "energy_above_hull_meV_per_atom": 0, "magnetic_order": "none"}, "run_times": {"this_property": ["Our DFT code, r²SCAN single point with Bader charges (10 atoms, 6×6×6 k-mesh): 15 s on 4 vCPUs (Intel Xeon)."]}}